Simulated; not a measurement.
{"what": "One Ar atom of 25 eV hits hydroxylated α-Al₂O₃(0001), with 15.3 bridging OH per nm², along the normal, as an ion from a plasma would", "aimed_at": "a point 0.1 Å from the highest Al atom", "series": "Other records change one of the energy, the projectile, the angle, the aim and the surface.", "method": "Born–Oppenheimer dynamics on r²SCAN forces from plane-wave PAW DFT in VASP, at a cutoff of 400 eV, with the PAW files Al_GW, O_GW_new, H_GW and Ar_GW, the Γ point, Gaussian smearing of 0.08 eV and no dipole correction. Our script moved the atoms by velocity Verlet, with a varying time step. The slab was relaxed in r²SCAN, to forces of 0.04 eV/Å, and starts at rest, with no thermal or zero-point motion. The Ar arrives as a neutral atom with 25 eV far from the surface, and stands for an ion that has been neutralised on its way in. The atoms at the slab's back are on weak springs, with friction and a mass of at least 16 daltons, so that they take up the shock as a deep solid would. Atoms over 4.7 Å to the side of the first contact have a weaker friction, which takes up what would have spread sideways, unless the projectile has touched them or they're off their sites. Spin-polarised states are tried as atoms come loose. They're also tried every 70 steps while a bond is broken. If a trial's state is lower, and the atom or group that gains the moment is loose, that gets the difference back as motion, having been pulled back by too high a state. Otherwise the difference is lost. Whatever comes clear of the slab is taken out of the cell, and its energy is corrected for the rest of its way by calculating it and the slab apart. The run ends 60 fs after the last atom had 1 eV or was on its way out, or at a limit of time or steps. It goes on for up to 510 fs after the hardest collision while a halogen, or a projectile heavier than He, is driven in and most of the energy is potential, since it may then rebound. If a bond has changed, an atom other than H is over 2 Å from its place, or the slab has gained or lost an atom, it's then relaxed with its back held, which is a sudden quench.", "surface": "The slab was cut from the bulk crystal, with 4 Al–O₃–Al layers, of which the lowest is held. Each outer Al was replaced by three H. Its back is bare and relaxed. The cell is Al₄₉O₈₄H₂₁, over 137 Å², and 7.5 Å thick. Here only 35 atoms count as its back, and the rest are free.", "known_errors": "This is one trajectory, and no yield or mean. The first collision changes smoothly with the aim and the energy, but what leaves and what damage stays can change wholly with a shift of a few tenths of an Å, as a real surface's vibrations would bring. The surface is undamaged, where one under a plasma is soon disordered. The electrons stay in their ground state, so an ion's neutralisation energy and any heating of the electrons are left out. Along the part of its path that lies no more than 1 Å outside the slab, Lindhard and Scharff's formula puts the projectile's loss to them at 1.0 eV (4% of its energy), which is only a rough guide for so slow an atom, and ignores the slab's gap, which should lessen it. The usual cells' sizes and frictions were tested with the learned potential NEP89 and a ZBL repulsion, on 780 impacts of Ar at 25 to 75 eV on 13 surfaces, against cells of about 800 to 1,500 atoms, which for the amorphous ones were wider but no deeper. The projectile's fate was the same in 97%, and the energy that it kept differed by a mean 0.4% of the impact's. Where either cell lost an atom off its top, both lost as many in about 70%. The counts of broken bonds differed by 28% of their mean. This sort of impact hasn't been checked against measurements.", "doubts": ["Some of these results are doubtful; see the notes after them."], "depths": "Depths count down from the host's top, which is the highest atom of its own elements in the slab at rest, outside any loose molecule, and are negative above that. Bonds are judged by distance.", "first_atoms_near_the_line_of_flight_in_r²SCAN": [{"atom": "H", "depth_Å": -0.85, "off_the_line_by_Å": 1.63, "bonded_to": "1 O", "its_shortest_bond_Å": 0.96, "Bader_charge_e": 0.69}, {"atom": "H", "depth_Å": -0.81, "off_the_line_by_Å": 1.67, "bonded_to": "1 O", "its_shortest_bond_Å": 0.97, "Bader_charge_e": 0.64}, {"atom": "O", "depth_Å": 0.0, "off_the_line_by_Å": 1.57, "bonded_to": "2 Al and 1 H", "its_shortest_bond_Å": 0.98, "Bader_charge_e": -1.55}, {"atom": "O", "depth_Å": 0.06, "off_the_line_by_Å": 1.53, "bonded_to": "2 Al and 1 H", "its_shortest_bond_Å": 0.96, "Bader_charge_e": -1.53}], "outcome_in_r²SCAN": "The Ar is reflected, and keeps 5.27 eV (21.1% of its energy). Nothing else leaves within 205 fs. No bond is left broken or new.", "the_trajectory_in_r²SCAN": {"fs": 205, "steps": 141, "the_projectile's_greatest_depth_Å": -0.47, "its_closest_approaches_Å": {"Al": 1.64, "H": 1.89, "O": 1.93}, "what_came_clear": [{"what": "Ar", "through": "the top", "clear_after_fs": 145, "kinetic_energy_far_away_eV": 5.27, "degrees_from_the_normal": 7, "turned_by_degrees": 173, "cost_of_the_rest_of_its_way_when_taken_out_eV": 0.02}], "greatest_kinetic_energy_of_one_of_the_slab's_atoms_eV": {"Al": {"in_the_trajectory": 4.56, "from_a_head-on_collision_of_two_free_atoms": 24.06}, "O": {"in_the_trajectory": 2.23, "from_a_head-on_collision_of_two_free_atoms": 20.42}, "H": {"in_the_trajectory": 0.34, "from_a_head-on_collision_of_two_free_atoms": 2.4}}, "where_the_energy_is_at_the_end_eV": {"the_motion_of_all_that_left": 5.27, "the_motion_of_all_that_stayed": 5.77, "potential_energy": 7.04, "taken_up_by_friction": 7.51, "lost_by_the_total's_error": -0.58}, "some_steps": {"columns": ["fs", "the projectile's depth, Å", "its kinetic energy, eV", "its nearest atom, Å", "the slab's kinetic energy, eV", "the potential energy, eV"], "rows": [[1.2, -3.32, 25.04, "H 2.96", 0.0, -0.04], [7.1, -2.67, 24.95, "H 2.44", 0.0, 0.05], [13.0, -2.03, 24.01, "H 2.03", 0.02, 0.98], [19.0, -1.4, 19.79, "H 1.90", 0.42, 4.8], [27.0, -0.75, 7.71, "Al 1.72", 4.44, 12.88], [30.0, -0.6, 3.29, "Al 1.64", 7.44, 14.31], [67.5, -0.8, 0.87, "H 2.27", 6.85, 17.07], [88.5, -1.41, 3.16, "H 2.22", 9.28, 10.72], [103.5, -2.06, 4.78, "H 2.25", 8.91, 8.72], [117.0, -2.73, 5.25, "H 2.34", 8.64, 8.01], [129.0, -3.33, 5.3, "H 2.95", 8.88, 7.13], [141.0, -3.93, 5.3, "H 3.26", 7.58, 7.93], [181.5, null, null, null, 7.07, 6.88]]}}, "the_hardest_collision": {"about": "The step with the greatest force on the projectile, before anything had left. Its potential energy counts from the slab at rest and the projectile far away, and is a single point in each method on r²SCAN's structures.", "fs": 30.0, "depth_Å": -0.6, "nearest_atom": "Al", "distance_Å": 1.64, "r²SCAN_force_eV_per_Å": 30.2, "the_projectile's_kinetic_energy_eV": 3.29, "potential_energy_eV": {"r²SCAN": 14.31, "r²SCAN+rVV10": 14.1, "PBEsol": 13.66, "RPBE": 15.37, "HSE06": 14.3}, "the_methods'_spread": "1.71 eV, which is 7% of the impact's energy"}, "starting_structure": {"about": "36 atoms at and beneath the first contact, relaxed in r²SCAN. All places are in Cartesian Å, with x and y from the aim, and z from the host's top. The line of flight crosses x = y = 0 at z = -0.91.", "cell": [[12.576, 0.0, 0.0], [-6.288, 10.891, 0.0], [0.0, 0.0, 21.5]], "r²SCAN_gap_on_these_k-points_eV": 5.14, "atoms": ["H 1.61 -0.25 0.85", "H -2.88 1.30 0.85", "H -1.98 -3.36 0.85", "H -0.82 -1.45 0.81", "H 2.77 1.66 0.81", "H -1.72 3.21 0.81", "H 0.26 2.11 0.02", "H 1.16 -2.56 0.02", "H -3.33 -1.00 0.02", "O -0.49 1.49 0.00", "O 0.40 -3.18 0.00", "O 4.00 -0.07 0.00", "O -1.22 -1.17 -0.02", "O 2.37 1.95 -0.02", "O -2.12 3.50 -0.02", "O 1.44 -0.51 -0.06", "O -3.05 1.04 -0.06", "O 0.55 4.15 -0.06", "O -2.15 -3.63 -0.06", "Al -0.09 -0.03 -0.91", "Al 2.62 0.46 -1.24", "Al -1.87 2.02 -1.24", "Al -0.97 -2.65 -1.24", "O 1.04 0.91 -2.16", "O 0.20 -1.49 -2.16", "O -1.46 0.42 -2.16", "O 3.03 -1.13 -2.16", "O -0.69 3.18 -2.16", "O -2.55 -2.20 -2.16", "Al 0.82 2.54 -3.02", "Al 1.72 -2.13 -3.02", "Al -2.77 -0.57 -3.02", "Al -0.07 -0.06 -3.47", "O -0.29 1.57 -4.35", "O 1.44 -0.67 -4.35", "O -1.36 -1.05 -4.35"]}, "notes_on_the_results": {"doubts": ["The total energy rose by up to 0.58 eV (2% of the impact's energy)."]}, "run_times": ["r²SCAN relaxation in VASP (154 atoms): 709 s on 32 vCPUs (Intel Xeon).", "single points of a free atom or molecule in VASP, in several spin states (r²SCAN) (1 atoms): 32 s on 16 vCPUs (AMD EPYC).", "a leg of a r²SCAN trajectory in VASP (155 atoms): 6,512 s on 32 vCPUs (AMD EPYC).", "single points in VASP (r²SCAN, r²SCAN+rVV10, PBEsol, RPBE), 2 runs (154 to 155 atoms): 244 to 344 s each on 32 vCPUs (AMD EPYC, Intel Xeon).", "single points of a free atom or molecule in VASP, in several spin states (r²SCAN, r²SCAN+rVV10, PBEsol, RPBE) (1 atoms): 54 s on 16 vCPUs (AMD EPYC).", "r²SCAN single point in VASP, with Bader's charges by critic2 (154 atoms): 115 s on 32 vCPUs (AMD EPYC).", "single points in VASP (r²SCAN, HSE06), 2 runs (154 to 155 atoms): 654 to 935 s each on 32 vCPUs (AMD EPYC).", "single points of a free atom or molecule in VASP, in several spin states (r²SCAN, HSE06) (1 atoms): 52 s on 16 vCPUs (AMD EPYC)."]}